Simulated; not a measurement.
{"subject": "Diffusion of O as an interstitial along the coincidence interface of Si-terminated NiSi2(111) with Ti-terminated TiN(111)", "series": ["Interstitials diffusing along the coincidence interface of Si-terminated NiSi2(111) with Ti-terminated TiN(111), in which the moving element changes", "Diffusion of O as an interstitial along interfaces of NiSi2 (fluorite), in which the liner or cap changes"], "method": "Plane-wave PAW r²SCAN, at a cutoff of 540 eV, with no spin–orbit coupling, zero-point energy, tunnelling or entropy. The periodic cell has 189 sites and one defect, 10.1 Å from its images. Its size is fixed, as are the atoms at its second interface, 16.0 Å away through the NiSi2 and 9.5 Å on the other side. The perfect crystal's cell has 96 sites, and meshes that are about as dense. A learned potential proposed the defect's forms and the hops between them, some of several atoms at once, from 4.5 Å into the NiSi2, where heights are negative, to 1.0 Å beyond the interface. The guest wasn't tried on the sites of the TiN or inside that, where it may lie lower. An optimiser of ours then relaxed on r²SCAN's forces the forms that might be lowest, and the forms and saddles of the lowest routes, aiming at 0.03 eV/Å, on 4 k-points and with a Gaussian smearing of 0.25 eV. Those runs had no spin. Hops in which atoms pass from site to site in a ring round the cell, or that take an antisite about half its width from the rest of the defect, were left out. Each relaxed hop was traced from end to end, in steps that move no atom by more than about 1 Å, so a short one may have no points but its ends and its top. No frequencies were calculated. Each energy is a single point on 27 k-points, with a search for lower electronic states, extrapolated from a smearing of 0.15 eV. There the program solves a few k-points and interpolates to the rest, and the search's trials take a coarser mesh. The other methods are such single points on r²SCAN's deciding structures, on 27 k-points, scaled to their own volume of NiSi2: PBEsol (510 eV, lengths × 1.0007) and RPBE (510 eV, lengths × 1.0174). Lengths, charges and moments are r²SCAN's. A route is a chain of hops that carries O on without end, at least partly along the named direction, and its migration barrier is its highest point over that defect's lowest form. Each migration barrier counts from the lowest state in its own cell, so where the interface binds the mover it can have a higher one than the crystal and still carry more.", "known_errors": "In random cases without a gap, a second search, twice as hard and on another potential, changed the easiest direction's value by 0.03 eV on average (2% of the mean value), and by over 0.1 eV in 4 of 32, and the other direction's by 0.02 eV on average (1% of the mean value), and by over 0.1 eV in 3 of 32. In tests, mostly of metals' grain boundaries, a new search in a cell of about twice the area changed the easiest direction's value by 0.15 eV on average (8% of the mean value), and by over 0.1 eV in 7 of 12, and the other direction's by 0.13 eV on average (6% of the mean value), and by over 0.1 eV in 3 of 11. One ordered boundary or interface at 0 K isn't a real one, which is more disordered and has many routes. ", "lab_check": "This sort missed its lab check, of activation energies along wires' interfaces. Differences between liners or caps were off by 0.39 eV, or 128% of their measured size. Real liners and caps are often amorphous, and ours are crystals.", "clean_interface": {"method": "r²SCAN", "surface_cells_of_wire_and_partner": [7, 12], "angle_between_their_shortest_lattice_vectors_deg": 10.9, "wire_strain_percent": 0, "partner_principal_strains_percent": [-2.8, -2.8], "wire_thickness_A": 16.0, "partner_thickness_A": 9.5, "wire_atoms_in_a_full_layer": 21, "wire_atoms_added_at_the_interface": 0, "wires_outer_layers": [{"atoms": 21, "spacing_from_the_partners_first_layer_A": 2.79}], "pairs_across_the_interface": {"Ni-N": {"shortest_A": 3.99}, "Ni-Ti": {"shortest_A": 2.99, "within_3.41_A": {"pairs_per_nm2": 13.7, "mean_A": 3.09}}, "Si-N": {"shortest_A": 3.36}, "Si-Ti": {"shortest_A": 2.43, "within_3.25_A": {"pairs_per_nm2": 27.3, "mean_A": 2.75}}}, "a_layer_of_the_wire": "It has 3 planes, over which its values are means. The outermost plane is 2.09 Å from the partner's first layer.", "work_of_separation_J_m2": 3.46, "work_of_adhesion_against_a_perfect_face_J_m2": 3.46, "work_of_parting_one_layer_within_the_wire_J_m2": 2.17, "found_by": "learned potentials' searches over translations and the number of the wire's formula units, with the lowest forms relaxed in r²SCAN. The orientation and termination were chosen, and the interface was kept sharp."}, "in_the_perfect_crystal": [{"defect": "O as an interstitial", "searched": {"PET-MAD": {"starts": 23, "forms": 2, "paths": 24}, "r²SCAN": {"forms": 1, "paths": 3}}, "forms": [{"form": "A", "O": {"neighbours_A": {"Si": [1.67, 1.67], "Ni": [1.9]}, "next_atom_beyond_those_A": 2.6, "Voronoi_volume_A3": 11.4, "Bader_charge_e": -1.66}, "over_the_lowest_form_eV": {"r²SCAN": 0.0}}], "main_hops": [{"hop": 1, "between_forms": ["A", "A"], "atoms_that_move_A": [["Si", 0.81], ["Si", 0.81]], "Si_at_the_top": {"neighbours_A": {"O": [1.63]}, "next_atom_beyond_those_A": 2.22, "Voronoi_volume_A3": 11.8, "Bader_charge_e": 1.18}, "top_over_its_two_ends_eV": {"r²SCAN": [0.53, 0.53]}, "top_over_the_lowest_form_eV": {"r²SCAN": 0.53}}, {"hop": 2, "between_forms": ["A", "A"], "atoms_that_move_A": [["O", 1.56]], "O_at_the_top": {"neighbours_A": {"Si": [1.69, 1.96, 1.97], "Ni": [1.99]}, "next_atom_beyond_those_A": 2.67, "Voronoi_volume_A3": 10.3, "Bader_charge_e": -1.67}, "top_over_its_two_ends_eV": {"r²SCAN": [0.96, 0.96]}, "top_over_the_lowest_form_eV": {"r²SCAN": 0.96}}], "lowest_route_in_any_direction": {"hops_in_a_repeat": 5, "repeat_A": 3.8, "highest_hop": 2, "migration_barrier_eV": {"r²SCAN": 0.96, "PBEsol": 0.74, "RPBE": 0.84}}}], "at_the_interface": [{"defect": "O as an interstitial", "searched": {"PET-MAD": {"starts": 107, "forms": 47, "paths": 297}, "r²SCAN": {"forms": 10, "paths": 9, "further_tops_looked_at": 16}}, "forms": [{"form": "A", "O": {"height_A": 0.0, "neighbours_A": {"Si": [1.71], "Ti": [1.98, 2.02, 2.05]}, "next_atom_beyond_those_A": 2.74, "Voronoi_volume_A3": 10.7, "Bader_charge_e": -1.56}, "over_the_lowest_form_eV": {"r²SCAN": 0.0}}, {"form": "B", "O": {"height_A": 0.03, "neighbours_A": {"Ti": [1.95, 1.95, 1.99], "Ni": [2.13]}, "next_atom_beyond_those_A": 2.63, "Voronoi_volume_A3": 10.7, "Bader_charge_e": -1.27}, "over_the_lowest_form_eV": {"r²SCAN": 0.09}}, {"form": "C", "O": {"height_A": -0.04, "neighbours_A": {"Si": [1.66], "Ti": [1.99, 2.0, 2.06]}, "next_atom_beyond_those_A": 2.38, "Voronoi_volume_A3": 10.8, "Bader_charge_e": -1.58}, "over_the_lowest_form_eV": {"r²SCAN": 0.53}}, {"form": "D", "O": {"height_A": -0.04, "neighbours_A": {"Ti": [1.94, 1.99, 2.02], "Ni": [2.12]}, "next_atom_beyond_those_A": 2.7, "Voronoi_volume_A3": 11.3, "Bader_charge_e": -1.29}, "atoms_between_sites": ["O", "Si", "Si"], "host_atoms_well_off_their_sites": 2, "over_the_lowest_form_eV": {"r²SCAN": 0.59}}, {"form": "E", "O": {"height_A": 0.02, "neighbours_A": {"Si": [1.71], "Ti": [1.97, 2.03, 2.05]}, "next_atom_beyond_those_A": 2.76, "Voronoi_volume_A3": 10.8, "Bader_charge_e": -1.57}, "atoms_between_sites": ["O", "Si"], "host_atoms_well_off_their_sites": 1, "over_the_lowest_form_eV": {"r²SCAN": 0.73}}, {"form": "F", "O": {"height_A": -0.04, "neighbours_A": {"Ti": [1.93, 2.01, 2.08], "Ni": [1.98]}, "next_atom_beyond_those_A": 2.45, "Voronoi_volume_A3": 11.6, "Bader_charge_e": -1.27}, "atoms_between_sites": ["O", "Si"], "host_atoms_well_off_their_sites": 1, "over_the_lowest_form_eV": {"r²SCAN": 1.01}}, {"form": "G", "O": {"height_A": 0.03, "neighbours_A": {"Ti": [1.97, 1.97, 1.97], "Ni": [1.99]}, "next_atom_beyond_those_A": 2.65, "Voronoi_volume_A3": 10.1, "Bader_charge_e": -1.31}, "over_the_lowest_form_eV": {"r²SCAN": 1.08}}, {"form": "H", "O": {"height_A": -0.09, "neighbours_A": {"Si": [1.8], "Ti": [1.97, 2.07, 2.15], "Ni": [2.18]}, "next_atom_beyond_those_A": 2.47, "Voronoi_volume_A3": 10.8, "Bader_charge_e": -1.51}, "atoms_between_sites": ["O", "Si"], "host_atoms_well_off_their_sites": 1, "over_the_lowest_form_eV": {"r²SCAN": 1.12}}], "main_hops": [{"hop": 1, "between_forms": ["C", "G"], "atoms_that_move_A": [["O", 1.7]], "O_at_the_top": {"height_A": -0.09, "neighbours_A": {"Ti": [1.93, 2.01, 2.24], "Ni": [2.01], "Si": [2.06]}, "next_atom_beyond_those_A": 2.7, "Voronoi_volume_A3": 10.0, "Bader_charge_e": -1.4}, "top_over_its_two_ends_eV": {"r²SCAN": [0.71, 0.16]}, "top_over_the_lowest_form_eV": {"r²SCAN": 1.24}}, {"hop": 2, "between_forms": ["B", "C"], "atoms_that_move_A": [["O", 1.77]], "O_at_the_top": {"height_A": -0.1, "neighbours_A": {"Si": [1.69], "Ti": [1.91, 1.98]}, "next_atom_beyond_those_A": 2.52, "Voronoi_volume_A3": 10.9, "Bader_charge_e": -1.55}, "top_over_its_two_ends_eV": {"r²SCAN": [1.18, 0.74]}, "top_over_the_lowest_form_eV": {"r²SCAN": 1.27}}, {"hop": 3, "between_forms": ["D", "F"], "atoms_that_move_A": [["O", 1.51]], "O_at_the_top": {"height_A": -0.12, "neighbours_A": {"Ti": [1.87, 1.95], "Ni": [1.93]}, "next_atom_beyond_those_A": 2.59, "Voronoi_volume_A3": 12.3, "Bader_charge_e": -1.25}, "top_over_its_two_ends_eV": {"r²SCAN": [0.71, 0.29]}, "top_over_the_lowest_form_eV": {"r²SCAN": 1.3}}, {"hop": 4, "between_forms": ["H", "E"], "atoms_that_move_A": [["O", 1.41]], "O_at_the_top": {"height_A": -0.07, "neighbours_A": {"Si": [1.7], "Ti": [1.92, 1.99]}, "next_atom_beyond_those_A": 2.46, "Voronoi_volume_A3": 11.2, "Bader_charge_e": -1.55}, "top_over_its_two_ends_eV": {"r²SCAN": [0.18, 0.58]}, "top_over_the_lowest_form_eV": {"r²SCAN": 1.3}}], "lowest_route_along_[-101]": {"hops_in_a_repeat": 11, "repeat_A": {"[-101]": 9.52, "[1-21]": 3.3}, "highest_hop": 4, "migration_barrier_eV": {"r²SCAN": 1.3, "PBEsol": 1.16, "RPBE": 1.12}}, "lowest_route_along_[1-21]": {"hops_in_a_repeat": 11, "repeat_A": {"[-101]": 9.52, "[1-21]": 3.3}, "highest_hop": 4, "migration_barrier_eV": {"r²SCAN": 1.3, "PBEsol": 1.16, "RPBE": 1.12}}}], "result": {"in the perfect crystal": {"migration_barrier_eV": {"r²SCAN": 0.96, "PBEsol": 0.74, "RPBE": 0.84}}, "along [-101]": {"migration_barrier_eV": {"r²SCAN": 1.3, "PBEsol": 1.16, "RPBE": 1.12}}, "along [1-21]": {"migration_barrier_eV": {"r²SCAN": 1.3, "PBEsol": 1.16, "RPBE": 1.12}}, "segregation_energy_eV_negative_if_bound": {"r²SCAN": -2.01, "PBEsol": -1.9, "RPBE": -1.77}, "easiest_top_over_the_lowest_state_in_the_perfect_crystal_eV": {"r²SCAN": -0.71, "PBEsol": -0.74, "RPBE": -0.65}, "easiest_direction_less_the_perfect_crystal_eV": {"r²SCAN": 0.34, "PBEsol": 0.41, "RPBE": 0.28}, "agreement": "The methods agree on the sign. In r²SCAN, PBEsol and RPBE the migration barrier is higher along the interface. They span 0.13 eV, or 32% of the largest.", "with_the_segregation_energy_counted": {"about": "That difference plus the segregation energy is the change in the activation energy of the flux that this defect carries, while it's dilute and in equilibrium with the perfect crystal. A strongly bound one soon fills its sites, and then gains less. Another defect may carry more.", "easiest_direction_less_the_perfect_crystal_eV": {"r²SCAN": -1.67, "PBEsol": -1.48, "RPBE": -1.49}, "agreement": "The methods agree on the sign. In r²SCAN, PBEsol and RPBE that flux has a lower activation energy along the interface. They span 0.19 eV, or 11% of the largest."}, "log10_rates": {"about": "The common logarithm of (kT/h) exp(−E/kT), per second, with that migration barrier as E. The prefactor is assumed, and entropies and correlation are left out, so it may be off by a few powers of ten. It's for a defect that is already there.", "at_100_C": {"easiest direction": {"r²SCAN": -4.7, "PBEsol": -2.8, "RPBE": -2.2, "spread": 2.5}, "perfect crystal": {"r²SCAN": -0.1, "PBEsol": 2.9, "RPBE": 1.5, "spread": 3.0}}, "at_400_C": {"easiest direction": {"r²SCAN": 3.4, "PBEsol": 4.5, "RPBE": 4.8, "spread": 1.4}, "perfect crystal": {"r²SCAN": 6.0, "PBEsol": 7.6, "RPBE": 6.9, "spread": 1.6}}}}, "structures": {"of": "O as an interstitial, at the interface, relaxed in r²SCAN", "cell_A": [[9.52, 3.2978, 0.0], [-7.616, 6.5957, 0.0], [0.0, 0.0, 25.4852]], "interface_at_z_A": 12.74, "symbols": "Si Si Si Si Si Si Si Ni Ni Ni Ni Ni Ni Ni Si Si Si Si Si Si Si N N N N N N N N N N N N Ti Ti Ti Ti Ti Ti Ti Ti Ti Ti Ti Ti Si Si Si Si Si Si Si Ni Ni Ni Ni Ni Ni Ni Si Si Si Si Si Si Si Si Si Si Si Si Si Si Ni Ni Ni Ni Ni Ni Ni Si Si Si Si Si Si Si Si Si Si Si Si Si Si Ni Ni Ni Ni Ni Ni Ni Si Si Si Si Si Si Si Si Si Si Si Si Si Si Ni Ni Ni Ni Ni Ni Ni Si Si Si Si Si Si Si Ti Ti Ti Ti Ti Ti Ti Ti Ti Ti Ti Ti N N N N N N N N N N N N Ti Ti Ti Ti Ti Ti Ti Ti Ti Ti Ti Ti N N N N N N N N N N N N Ti Ti Ti Ti Ti Ti Ti Ti Ti Ti Ti Ti O", "lowest_form_A": [[1.29, 8.69, 23.22], [-2.55, 2.26, 23.27], [-4.46, 5.4, 23.24], [1.12, 2.34, 23.24], [-0.52, 5.67, 23.22], [5.2, 2.33, 23.24], [3.0, 5.61, 23.22], [-0.62, 7.78, 24.16], [5.04, 4.51, 23.9], [3.16, 7.72, 24.16], [-0.69, 1.12, 23.9], [-2.49, 4.45, 23.9], [3.16, 1.16, 23.7], [1.22, 4.47, 24.16], [6.96, 3.38, 24.75], [5.09, 6.66, 24.75], [-6.36, 6.67, 24.65], [-0.66, 3.34, 24.75], [-2.57, 6.65, 24.65], [3.17, 3.35, 24.65], [1.26, 6.66, 24.87], [-0.64, 4.45, 20.0], [3.16, 1.16, 19.83], [2.24, 3.92, 19.96], [1.26, 6.66, 20.04], [-1.6, 7.17, 19.96], [5.09, 3.35, 19.92], [4.12, 6.12, 20.0], [7.91, 2.81, 20.0], [-2.55, 2.26, 19.97], [-3.52, 4.99, 19.92], [-6.39, 5.58, 19.96], [0.3, 1.74, 19.92], [-0.97, 2.77, 21.22], [-4.78, 6.15, 20.97], [1.93, 2.24, 20.97], [0.98, 4.98, 21.21], [-1.94, 5.49, 21.11], [4.71, 1.68, 20.97], [3.86, 4.47, 21.11], [-0.06, 7.73, 21.21], [6.62, 3.93, 21.22], [-3.79, 3.37, 21.22], [2.85, 7.26, 21.21], [-0.06, 0.11, 21.11], [3.14, 7.75, 0.9], [-0.67, 1.15, 0.75], [-2.56, 4.46, 0.75], [3.14, 1.16, 0.64], [1.24, 4.46, 0.9], [-0.66, 7.75, 0.9], [5.05, 4.46, 0.75], [1.23, 6.65, 1.7], [6.94, 3.39, 1.6], [5.08, 6.64, 1.59], [-6.37, 6.69, 1.55], [-0.69, 3.33, 1.59], [-2.61, 6.64, 1.55], [3.18, 3.33, 1.54], [1.24, 8.87, 2.36], [-2.57, 2.26, 2.4], [-4.5, 5.55, 2.35], [1.25, 2.27, 2.34], [-0.7, 5.54, 2.36], [5.05, 2.24, 2.35], [3.16, 5.54, 2.35], [5.04, 6.64, 3.91], [-6.39, 6.68, 3.89], [-0.69, 3.34, 3.92], [-2.62, 6.63, 3.89], [3.16, 3.33, 3.88], [1.21, 6.64, 3.97], [6.94, 3.36, 3.92], [3.13, 5.54, 4.66], [1.23, 8.86, 4.68], [-2.59, 2.25, 4.74], [-4.53, 5.54, 4.67], [1.24, 2.28, 4.67], [-0.72, 5.54, 4.68], [5.06, 2.22, 4.68], [3.11, 7.73, 5.49], [-0.65, 1.16, 5.44], [-2.62, 4.47, 5.47], [3.12, 1.14, 5.45], [1.21, 4.47, 5.46], [-0.67, 7.73, 5.48], [5.01, 4.42, 5.44], [-2.61, 2.25, 7.04], [-4.54, 5.55, 7.03], [1.24, 2.26, 7.01], [-0.73, 5.56, 7.02], [5.01, 2.21, 7.03], [3.09, 5.53, 7.0], [1.23, 8.84, 7.02], [4.96, 4.42, 7.73], [3.08, 7.72, 7.82], [-0.64, 1.13, 7.72], [-2.63, 4.48, 7.78], [3.11, 1.13, 7.73], [1.19, 4.49, 7.77], [-0.68, 7.71, 7.81], [5.01, 6.64, 8.51], [-6.33, 6.65, 8.7], [-0.71, 3.34, 8.46], [-2.66, 6.69, 8.7], [3.05, 3.27, 8.62], [1.2, 6.64, 8.67], [6.92, 3.36, 8.41], [-0.67, 1.11, 10.04], [-2.64, 4.47, 10.09], [3.03, 1.11, 11.78], [1.14, 4.46, 10.12], [-0.67, 7.71, 10.17], [4.94, 4.44, 10.02], [3.08, 7.71, 10.18], [6.92, 3.39, 10.62], [5.0, 6.55, 10.77], [-6.46, 6.53, 11.06], [-0.79, 3.33, 10.68], [-2.54, 6.67, 11.08], [2.92, 3.33, 10.91], [1.18, 6.64, 11.07], [-2.58, 2.24, 11.63], [-4.37, 5.26, 11.7], [0.83, 2.2, 11.7], [-0.69, 5.41, 11.68], [5.0, 2.37, 11.27], [3.09, 5.52, 11.65], [1.04, 8.9, 11.69], [-4.81, 6.13, 13.92], [-0.93, 2.86, 13.69], [-1.95, 5.58, 13.84], [4.74, 1.65, 13.9], [1.92, 2.27, 13.9], [0.98, 5.05, 13.74], [0.03, 7.7, 13.77], [3.81, 4.43, 13.82], [2.81, 7.21, 13.71], [0.02, 0.08, 13.83], [6.73, 3.9, 13.7], [-3.86, 3.39, 13.73], [-3.21, 6.63, 15.04], [0.62, 3.4, 14.96], [-0.32, 6.08, 14.97], [6.37, 2.25, 14.95], [3.51, 2.81, 15.02], [2.53, 5.58, 14.97], [1.57, 8.3, 14.96], [5.41, 5.0, 14.9], [-5.12, 4.44, 14.98], [1.56, 0.64, 15.03], [-1.26, 1.19, 14.93], [-2.24, 3.9, 14.92], [-3.5, 4.99, 16.2], [0.28, 1.73, 16.19], [-0.64, 4.45, 16.17], [-1.59, 7.19, 16.21], [3.16, 1.16, 16.23], [2.21, 3.92, 16.2], [1.26, 6.66, 16.19], [5.1, 3.37, 16.18], [4.12, 6.11, 16.17], [-6.38, 5.55, 16.2], [7.92, 2.81, 16.18], [-2.54, 2.26, 16.14], [-1.9, 5.54, 17.46], [1.88, 2.28, 17.45], [0.94, 5.02, 17.47], [-0.0, 7.75, 17.47], [4.77, 1.72, 17.45], [3.81, 4.48, 17.46], [2.84, 7.2, 17.47], [6.66, 3.92, 17.46], [-3.82, 3.34, 17.46], [-4.78, 6.08, 17.46], [-0.04, 0.06, 17.46], [-0.97, 2.81, 17.46], [-2.23, 3.91, 18.74], [1.56, 0.61, 18.69], [0.61, 3.38, 18.74], [-0.32, 6.11, 18.77], [-3.17, 6.64, 18.69], [3.48, 2.83, 18.69], [2.52, 5.57, 18.77], [6.37, 2.26, 18.74], [5.38, 5.01, 18.74], [-5.11, 4.43, 18.74], [1.57, 8.3, 18.77], [-1.28, 1.16, 18.74], [-4.44, -0.07, 12.75]], "top_of_the_easiest_route_A": [[1.29, 8.69, 23.22], [-2.55, 2.26, 23.27], [-4.46, 5.4, 23.24], [1.12, 2.34, 23.24], [-0.52, 5.67, 23.22], [5.2, 2.33, 23.24], [3.0, 5.61, 23.22], [-0.62, 7.78, 24.16], [5.04, 4.51, 23.9], [3.16, 7.72, 24.16], [-0.69, 1.12, 23.9], [-2.49, 4.45, 23.9], [3.16, 1.16, 23.7], [1.22, 4.47, 24.16], [6.96, 3.38, 24.75], [5.09, 6.66, 24.75], [-6.36, 6.67, 24.65], [-0.66, 3.34, 24.75], [-2.57, 6.65, 24.65], [3.17, 3.35, 24.65], [1.26, 6.66, 24.87], [-0.64, 4.45, 20.0], [3.16, 1.16, 19.83], [2.24, 3.92, 19.96], [1.26, 6.66, 20.04], [-1.6, 7.17, 19.96], [5.09, 3.35, 19.92], [4.12, 6.12, 20.0], [7.91, 2.81, 20.0], [-2.55, 2.26, 19.97], [-3.52, 4.99, 19.92], [-6.39, 5.58, 19.96], [0.3, 1.74, 19.92], [-0.97, 2.77, 21.22], [-4.78, 6.15, 20.97], [1.93, 2.24, 20.97], [0.98, 4.98, 21.21], [-1.94, 5.49, 21.11], [4.71, 1.68, 20.97], [3.86, 4.47, 21.11], [-0.06, 7.73, 21.21], [6.62, 3.93, 21.22], [-3.79, 3.37, 21.22], [2.85, 7.26, 21.21], [-0.06, 0.11, 21.11], [3.14, 7.81, 0.9], [-0.67, 1.2, 0.75], [-2.56, 4.51, 0.75], [3.15, 1.21, 0.64], [1.24, 4.52, 0.9], [-0.66, 7.81, 0.9], [5.05, 4.51, 0.75], [1.24, 6.72, 1.7], [6.94, 3.45, 1.59], [5.08, 6.71, 1.6], [-6.36, 6.76, 1.54], [-0.69, 3.38, 1.59], [-2.6, 6.7, 1.55], [3.18, 3.39, 1.55], [1.25, 8.95, 2.35], [-2.57, 2.32, 2.4], [-4.49, 5.63, 2.35], [1.25, 2.34, 2.35], [-0.69, 5.61, 2.35], [5.05, 2.31, 2.35], [3.16, 5.61, 2.36], [5.05, 6.77, 3.92], [-6.38, 6.81, 3.88], [-0.69, 3.46, 3.91], [-2.6, 6.76, 3.89], [3.16, 3.46, 3.89], [1.23, 6.78, 3.97], [6.93, 3.48, 3.92], [3.14, 5.67, 4.68], [1.24, 9.02, 4.66], [-2.59, 2.37, 4.73], [-4.51, 5.68, 4.69], [1.24, 2.42, 4.68], [-0.69, 5.66, 4.66], [5.05, 2.35, 4.7], [3.11, 7.89, 5.47], [-0.65, 1.31, 5.47], [-2.6, 4.59, 5.44], [3.12, 1.3, 5.47], [1.23, 4.61, 5.48], [-0.65, 7.88, 5.44], [5.02, 4.57, 5.46], [-2.6, 2.43, 7.04], [-4.52, 5.75, 7.02], [1.23, 2.47, 7.02], [-0.68, 5.73, 6.99], [5.03, 2.42, 7.02], [3.11, 5.74, 7.01], [1.24, 9.06, 7.0], [4.98, 4.62, 7.77], [3.1, 7.95, 7.8], [-0.65, 1.37, 7.79], [-2.6, 4.66, 7.73], [3.1, 1.35, 7.8], [1.21, 4.67, 7.84], [-0.63, 7.92, 7.75], [5.03, 6.84, 8.51], [-6.4, 6.85, 8.65], [-0.7, 3.57, 8.56], [-2.58, 6.87, 8.46], [3.09, 3.55, 8.64], [1.23, 6.86, 8.66], [6.93, 3.56, 8.47], [-0.7, 1.42, 10.13], [-2.59, 4.71, 10.04], [3.1, 1.42, 10.18], [1.18, 4.72, 10.2], [-0.61, 8.02, 10.1], [4.97, 4.67, 10.1], [3.07, 7.97, 10.16], [6.91, 3.64, 10.7], [5.04, 6.88, 10.76], [-6.41, 6.88, 11.01], [-0.77, 3.65, 10.85], [-2.53, 7.02, 10.66], [3.03, 3.58, 10.98], [1.26, 6.91, 11.06], [-2.61, 2.44, 11.68], [-4.47, 5.75, 11.33], [0.96, 2.52, 11.67], [-0.69, 5.88, 11.61], [5.08, 2.66, 11.66], [3.22, 5.77, 11.68], [1.06, 9.14, 11.69], [-4.84, 6.09, 13.98], [-0.94, 2.84, 13.75], [-1.89, 5.53, 13.85], [4.76, 1.61, 13.88], [1.92, 2.25, 13.88], [0.95, 5.0, 13.67], [0.03, 7.68, 13.73], [3.79, 4.38, 13.78], [2.82, 7.18, 13.77], [0.04, 0.06, 13.85], [6.68, 3.85, 13.66], [-3.88, 3.31, 13.74], [-3.19, 6.61, 15.09], [0.64, 3.36, 14.97], [-0.29, 6.07, 14.97], [6.36, 2.22, 14.92], [3.52, 2.78, 14.99], [2.53, 5.54, 14.95], [1.56, 8.29, 14.97], [5.4, 4.97, 14.9], [-5.11, 4.43, 14.98], [1.56, 0.63, 15.05], [-1.28, 1.16, 14.9], [-2.26, 3.87, 14.93], [-3.49, 4.96, 16.23], [0.28, 1.7, 16.2], [-0.64, 4.43, 16.18], [-1.57, 7.19, 16.21], [3.15, 1.17, 16.23], [2.22, 3.91, 16.19], [1.26, 6.64, 16.19], [5.09, 3.36, 16.16], [4.12, 6.09, 16.17], [-6.38, 5.53, 16.23], [7.91, 2.79, 16.16], [-2.54, 2.24, 16.15], [-1.89, 5.53, 17.47], [1.88, 2.27, 17.46], [0.95, 5.0, 17.46], [0.0, 7.74, 17.47], [4.78, 1.71, 17.45], [3.81, 4.46, 17.45], [2.84, 7.18, 17.48], [6.66, 3.9, 17.45], [-3.82, 3.33, 17.47], [-4.78, 6.08, 17.46], [-0.04, 0.05, 17.46], [-0.98, 2.8, 17.46], [-2.23, 3.9, 18.75], [1.56, 0.6, 18.69], [0.61, 3.38, 18.73], [-0.32, 6.1, 18.77], [-3.17, 6.64, 18.69], [3.49, 2.82, 18.69], [2.52, 5.56, 18.77], [6.36, 2.26, 18.74], [5.38, 5.0, 18.74], [-5.11, 4.42, 18.74], [1.56, 8.29, 18.77], [-1.29, 1.16, 18.74], [4.17, -0.65, 12.68]]}, "run_times": ["search for forms and paths on the learned potential PET-MAD (190 atoms): 5,380 s on 16 vCPUs (AMD EPYC).", "r²SCAN relaxations of forms, paths and saddles in the DFT code, 40 runs (97 to 190 atoms): 67 to 3,697 s each on 8 vCPUs (AMD EPYC, Intel Xeon).", "search for forms and paths on the learned potential PET-MAD, 14 runs (97 to 190 atoms): 2 to 1,734 s each on 8 vCPUs (AMD EPYC, Intel Xeon).", "r²SCAN single point, with a search for lower electronic states, in the DFT code, 13 runs (189 to 190 atoms): 66 to 87 s each on one H100.", "PBEsol stresses of the perfect crystal, for its lattice, in the DFT code (3 atoms): 6 s on 16 vCPUs (AMD EPYC).", "PBEsol single point, with a search for lower electronic states, in the DFT code, 4 runs (189 to 190 atoms): 30 to 42 s each on one H100.", "RPBE stresses of the perfect crystal, for its lattice, in the DFT code (3 atoms): 6 s on 16 vCPUs (AMD EPYC).", "RPBE single point, with a search for lower electronic states, in the DFT code, 4 runs (189 to 190 atoms): 34 to 52 s each on one H100.", "r²SCAN single point, with a search for lower electronic states, in the DFT code, 4 runs (96 to 97 atoms): 395 to 1,298 s each on 8 vCPUs (AMD EPYC, Intel Xeon).", "PBEsol single point, with a search for lower electronic states, in the DFT code, 3 runs (96 to 97 atoms): 288 to 506 s each on 8 vCPUs (AMD EPYC, Intel Xeon).", "RPBE single point, with a search for lower electronic states, in the DFT code, 3 runs (96 to 97 atoms): 302 to 872 s each on 8 vCPUs (AMD EPYC, AMD EPYC 9755, Intel Xeon)."]}